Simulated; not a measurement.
{"material": "amorphous Si₆₂Al₃₈ oxide", "family": "silicate, aluminate and oxynitride glasses", "design": {"Al": 38, "Mg": 0, "Sr": 0, "La": 0, "Y": 0, "Sc": 0, "Ta": 0, "Ti": 0, "nitrogen": 0}, "nominal_atomic_percent": {"Si": 22.06, "Al": 13.52, "O": 64.41}, "method": "One small cell of this glass, which a learned potential quenched from the melt. r²SCAN in the DFT code relaxed the atoms without spin, in a cell whose volume the potential had set, and HSE06 was run on the result. A gap lies between a cell's highest filled and lowest empty levels at Γ, so tail and defect states count. The formation energy is from the elements' crystals and O₂ and N₂ molecules, with no correction. The quench is many orders of magnitude faster than any real melt's, and the glass has no hydrogen or pores, so a deposited film may be denser or lighter. This composition may crystallise or unmix when it is really melted.", "check_against_measurements": "None of these values has been checked against measurements.", "atoms_in_the_cell": {"Al": 12, "O": 54, "Si": 18}, "shows_crystalline_order": false, "formation_energy_ev_per_atom": -2.976, "r2scan_gap_ev": 5.229, "hse06_gap_ev": 6.336, "relaxation": {"converged": true, "steps": 6, "energy_change_ev": -0.074, "largest_force_left_ev_per_angstrom": 0.038}, "structure_from_the_learned_potential": {"cubic_cell_side_angstrom": 10.554, "positions_angstrom": {"Al": [[4.789, 0.492, 5.292], [5.503, 8.225, 4.177], [9.418, 3.71, 3.992], [0.079, 1.327, 9.819], [9.248, 2.514, 7.266], [5.014, 0.591, 10.511], [6.698, 0.842, 8.056], [2.384, 8.889, 4.889], [0.169, 10.103, 7.877], [8.065, 1.499, 5.064], [4.11, 9.886, 2.422], [3.832, 9.793, 7.481]], "O": [[5.118, 9.954, 3.906], [0.107, 7.252, 10.451], [3.885, 7.535, 4.548], [1.794, 1.195, 10.033], [5.367, 0.234, 7.014], [5.736, 1.799, 9.34], [10.436, 9.924, 9.716], [0.979, 5.803, 1.837], [6.727, 7.134, 3.083], [8.944, 7.821, 4.465], [6.777, 8.251, 8.392], [1.95, 9.924, 8.09], [9.313, 2.809, 5.514], [5.251, 3.422, 2.944], [2.461, 9.646, 3.153], [8.7, 2.313, 3.097], [1.748, 7.442, 5.679], [9.868, 2.158, 0.543], [0.462, 3.795, 3.402], [8.556, 0.2, 1.418], [4.013, 10.379, 9.248], [3.546, 5.477, 6.42], [6.004, 6.077, 7.182], [8.227, 6.255, 9.111], [6.333, 6.989, 0.261], [3.266, 10.083, 5.806], [9.058, 6.768, 1.99], [10.352, 1.319, 8.036], [3.975, 2.012, 4.907], [7.11, 4.02, 9.87], [2.421, 5.399, 4.071], [8.504, 5.203, 4.003], [9.213, 3.857, 8.327], [7.758, 1.617, 6.926], [7.914, 0.324, 9.232], [0.31, 0.886, 2.641], [9.91, 9.167, 6.713], [4.73, 3.589, 0.298], [0.217, 9.023, 1.778], [4.943, 3.972, 8.187], [8.312, 8.596, 10.475], [4.349, 8.144, 7.511], [2.11, 9.066, 0.046], [8.65, 10.458, 4.752], [3.955, 0.587, 1.288], [6.245, 10.095, 0.489], [2.797, 3.929, 2.008], [0.491, 9.43, 4.424], [5.575, 4.093, 5.531], [6.336, 8.191, 5.698], [9.54, 4.867, 0.233], [4.775, 8.269, 2.125], [4.786, 5.695, 1.853], [6.378, 1.706, 4.652]], "Si": [[9.464, 1.45, 1.939], [2.883, 6.386, 5.242], [2.433, 10.343, 9.644], [5.247, 2.891, 4.474], [1.634, 4.7, 2.844], [8.55, 4.715, 9.497], [0.508, 8.765, 0.208], [5.851, 7.705, 7.152], [4.373, 4.135, 1.787], [7.793, 10.137, 0.114], [10.189, 6.135, 1.004], [5.004, 4.88, 6.829], [5.65, 3.439, 9.547], [9.523, 9.189, 5.15], [5.665, 7.014, 1.71], [7.408, 7.509, 9.689], [8.373, 6.694, 3.45], [0.857, 9.966, 2.901]]}}, "structure_relaxed_by_dft": {"cubic_cell_side_angstrom": 10.554, "positions_angstrom": {"Al": [[4.767, 0.507, 5.298], [5.52, 8.239, 4.187], [9.444, 3.702, 3.989], [0.082, 1.335, 9.824], [9.252, 2.514, 7.263], [4.974, 0.615, 10.521], [6.699, 0.837, 8.052], [2.416, 8.87, 4.883], [0.139, 10.083, 7.888], [8.064, 1.502, 5.056], [4.136, 9.91, 2.425], [3.819, 9.794, 7.477]], "O": [[5.123, 9.967, 3.916], [0.117, 7.249, 10.448], [3.914, 7.541, 4.576], [1.791, 1.196, 10.033], [5.353, 0.241, 7.021], [5.738, 1.8, 9.35], [10.443, 9.911, 9.724], [0.99, 5.796, 1.836], [6.735, 7.131, 3.09], [8.949, 7.82, 4.452], [6.754, 8.246, 8.401], [1.928, 9.915, 8.075], [9.316, 2.794, 5.507], [5.248, 3.412, 2.952], [2.471, 9.642, 3.152], [8.704, 2.316, 3.086], [1.749, 7.434, 5.648], [9.859, 2.152, 0.545], [0.49, 3.797, 3.408], [8.532, 0.191, 1.421], [3.987, 10.39, 9.246], [3.531, 5.475, 6.422], [5.989, 6.089, 7.164], [8.236, 6.261, 9.115], [6.329, 6.965, 0.257], [3.262, 10.084, 5.806], [9.075, 6.757, 1.987], [10.347, 1.307, 8.045], [3.958, 2.018, 4.886], [7.131, 4.013, 9.84], [2.461, 5.407, 4.05], [8.519, 5.192, 3.999], [9.252, 3.857, 8.334], [7.763, 1.614, 6.929], [7.901, 0.333, 9.248], [0.294, 0.868, 2.627], [9.872, 9.172, 6.709], [4.758, 3.587, 0.31], [0.236, 9.008, 1.781], [4.955, 3.977, 8.185], [8.274, 8.599, 10.487], [4.334, 8.15, 7.504], [2.116, 9.071, 0.036], [8.64, 10.455, 4.74], [3.949, 0.632, 1.321], [6.203, 10.098, 0.478], [2.802, 3.92, 1.99], [0.491, 9.433, 4.427], [5.555, 4.085, 5.538], [6.347, 8.232, 5.714], [9.553, 4.87, 0.233], [4.79, 8.276, 2.14], [4.788, 5.692, 1.881], [6.373, 1.715, 4.666]], "Si": [[9.45, 1.437, 1.932], [2.901, 6.39, 5.239], [2.408, 10.346, 9.622], [5.24, 2.886, 4.482], [1.659, 4.699, 2.842], [8.568, 4.718, 9.493], [0.523, 8.761, 0.213], [5.834, 7.71, 7.15], [4.383, 4.127, 1.794], [7.757, 10.138, 0.123], [10.211, 6.133, 1.003], [4.987, 4.885, 6.826], [5.659, 3.441, 9.54], [9.518, 9.187, 5.138], [5.666, 7.01, 1.712], [7.396, 7.506, 9.685], [8.38, 6.681, 3.445], [0.867, 9.964, 2.91]]}}, "run_times": ["a learned potential's quench at 7 K/ps in LAMMPS, 4 melts to a run, 4 runs (399 atoms): 2,968 to 4,269 s each on 4 vCPUs (AMD EPYC, Intel Xeon).", "a learned potential's quench of 6 small cells in LAMMPS (79 atoms): 224 s on 4 vCPUs (AMD EPYC).", "r²SCAN relaxation, 6 runs (76 to 84 atoms): 34 to 65 s each on 16 vCPUs (AMD EPYC, Intel Xeon).", "r²SCAN single point, 6 runs (76 to 84 atoms): 4 to 8 s each on 16 vCPUs (AMD EPYC).", "HSE06 single point, 6 runs (76 to 84 atoms): 15 to 19 s each on 16 vCPUs (AMD EPYC)."]}